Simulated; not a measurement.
{"reaction": "WO2Cl2 + SiH4 → W(SiH3O)(OH)Cl2", "what": "[3+2] addition in the gas: the H–SiH3 bond of SiH4 splits between two oxo ligands, which reduces the W.", "about": "One reaction of two uncharged molecules in the gas. The first is a precursor for atomic layer or chemical vapour deposition, a fragment of one or the product of its earlier exchanges, and the other a co-reactant, etchant, by-product or radical that it may meet. Such reactions run where doses overlap, and are only analogues of those on a surface. The reaction was listed by rule, so the same pair may react faster in another way, and its molecules may never have been made. Each is taken as a monomer, though some, such as BH3 and many of Al's, dimerise. Formulas show which atoms are joined, and no multiple bonds.", "method": {"program": "PySCF 2.15.1, in Gaussian basis sets with density fitting. Elements beyond Kr have scalar-relativistic core potentials, and lighter ones no relativity.", "search": "The learned potential OrbMol-v2 searched each molecule's shapes, conformers and spins. It sought the path from random guesses with the bonds half made, and by drawing the free molecules together, and followed each saddle down on both sides. Isomers of one complex are taken to interconvert freely.", "structures": "The lowest few forms of each molecule and the lowest path's saddles were relaxed in ωB97X-D3(BJ), in def2-TZVP with def2-SVP on C and H. So were that path's intermediates, and the reactants' complex and the deepest one where the potential binds them by over 34 kJ/mol, in one whole spin. That functional also gave the harmonic vibrations (by finite differences), the dipoles, the Mayer bond orders and the Hirshfeld charges, whose free atoms are spherical, spin-restricted Hartree–Fock ones.", "energies": "Single points on those structures in def2-TZVPD, with no counterpoise correction. ωB97M-V is the main method, and each molecule has the spin that is lowest in it. Open shells are unrestricted, and so is a singlet saddle, pair's complex or molecule with a partly filled d shell, where ωB97X-D3(BJ) finds that lower. Those states were tested for stability only in that functional, from which the others start. The d⁰ molecules of Cr, Ru and Os were tested too, unless a doubt says otherwise, but are taken as open shells only where all four functionals prefer that by 8 kJ/mol or more, since exact exchange favours it. Other singlet molecules are restricted and untested. r²SCAN has no exact exchange, and usually puts barriers too low. Spin–orbit coupling is left out, but for the levels of free O, OH and halogen atoms, which are from separate first-order PBE0 runs in our DFT code.", "CCSD(T)": "On restricted Hartree–Fock orbitals with a frozen core, in def2-TZVPP, plus MP2's change on going to def2-QZVPP. It isn't extrapolated to a complete basis. Transition metals' outer s and p shells, and the d shells of Ga to Br and In to I, are correlated in these valence bases with no counterpoise correction, which overbinds their saddles and complexes (by up to 26 kJ/mol, or 39%, in a few tests in MP2).", "thermal_terms": "Ideal gases at 1 bar, of rigid rotors with unscaled harmonic vibrations, each in one conformer. The entropy of modes under about 100 cm⁻¹ is damped by Grimme's formula. All the methods share these terms.", "rates": "Transition-state theory from the free reactants over each saddle, with Eckart's tunnelling. That is in series with their meeting, as hard spheres 5 Å across, and with the products' parting, by detailed balance with such a meeting (or for a single product, with its falling apart at kT/h). They're forward rates, in the limit of high pressure, with any complex in a steady state. An error of 10 kJ/mol changes one eightfold at 300 °C. The shared entropies' error can be tenfold too, and isn't in the spread."}, "known_errors": ["Against measurements on small molecules, ωB97M-V missed three of our five marks. Its reaction enthalpies are off by 7 kJ/mol on average (8%) in 27 cases with no transition metal, which passed, and by 20 (24%) in 14 with one, which missed. Its 16 rates of abstraction are off threefold on average, which passed. Its 12 other rates are off twentyfold, and their changes between like cases by 106%, which missed. The worst are its only two of transition metals: Ti(NMe2)4 with NH3 is ten million times too slow, for no known reason, and Fe(CO)4 with H2, which changes spin, 20,000 times too fast. Its 20 activation energies are off by 7 kJ/mol (42%), which missed. In that order CCSD(T), which lacks that Ti case, is off by 6%, 16%, elevenfold, eightfold and 21%. Four more cases have no calculated rate. Nearly all the rates are of silanes and germanes, and none is of Mo, W, Ru, Rh or Ir, nor of an exchange between centres, a silylation, an addition to an oxo or a transfer of O.", "In 47 random cases with a rate, most of them small, a separate search from other random starts gave one over ten times higher in 1 (2%), by 300,000 times, and over ten times lower in 2.", "DFT refines only the potential's lowest saddle for a stage, unless that fails. "], "molecules": {"WO2Cl2": {"spin": "singlet", "charges_e": ["W +0.78"], "dipole_D": 1.84, "symmetry_number": 2}, "SiH4": {"spin": "singlet", "reacting_bonds": ["H–Si 1.48 Å, order 0.96"], "dipole_D": 0.0, "symmetry_number": 12}, "W(SiH3O)(OH)Cl2": {"spin": "triplet", "other_spins_over_it_kJ_mol": {"singlet": {"ωB97M-V": 19.5, "PW6B95-D3(BJ)": 17.5, "PBE0-D3(BJ)": 27.6, "r²SCAN-D4": 18.8}}, "reacting_bonds": ["H–O 0.97 Å, order 0.93", "Si–O 1.66 Å, order 1.01"], "charges_e": ["W +0.64", "Si +0.41"], "dipole_D": 2.24, "symmetry_number": 1}}, "the_parted_bond_in_the_product": "H–Si 4.93 Å, order 0.00", "reaction_enthalpy_at_298_K_kJ_mol": {"ωB97M-V": -1.0, "PW6B95-D3(BJ)": 19.8, "PBE0-D3(BJ)": 14.2, "r²SCAN-D4": 47.9, "CCSD(T)": 52.0, "range": "53.0 kJ/mol, 196% of their mean size", "signs": "too near zero to tell"}, "of_which_zero_point_kJ_mol": 12.2, "reaction_entropy_at_298_K_J_mol_K": -91.9, "ωB97M-V_reaction_free_energy_at_1_bar_kJ_mol": {"100 °C": 34.5, "200 °C": 45.4, "300 °C": 56.3, "400 °C": 67.1}, "paths": [{"whole_spin": "singlet", "tries": 192, "path": "The lowest that one search found. A lower one may exist.", "another_search": "Those tries were in two searches, and the other's path is 0.0 powers of ten slower at 300 °C in ωB97M-V.", "stages": [{"saddle_between": "the reactants' complex and the product, by descents in DFT", "imaginary_mode_cm-1": "1316i", "enthalpy_over_the_free_reactants_at_298_K_kJ_mol": {"ωB97M-V": 216.2, "PW6B95-D3(BJ)": 196.3, "PBE0-D3(BJ)": 188.5, "r²SCAN-D4": 188.3, "CCSD(T)": 208.1, "range": "27.9 kJ/mol, 14% of their mean size", "signs": "agree"}, "of_which_zero_point_kJ_mol": 0.3, "entropy_at_298_K_J_mol_K": -146.4, "parting": ["H–Si 1.84 Å, order 0.42"], "forming": ["H–O 1.20 Å, order 0.51", "Si–O 1.94 Å, order 0.64"], "other_bonds_between_the_two": ["W–Si 3.36 Å, order 0.25"], "charge_on_the_first_reactants_atoms_e": -0.04, "structure_Å": "W 0.00 0.00 0.00; Cl 0.03 1.62 1.55; Cl -1.92 -0.47 -1.06; O 1.34 0.19 -1.15; O 0.81 -1.47 0.57; Si 2.89 -0.92 -1.43; H 1.81 -1.57 -0.09; H 3.71 -2.14 -1.07; H 3.82 0.22 -1.19; H 2.57 -1.11 -2.86"}]}, {"whole_spin": "triplet", "tries": 240, "path": "None was found, which doesn't show that the reaction is slow."}], "rates": {"whole_spin": "singlet", "caution": "Some of these results are doubtful; see the notes after them.", "°C": [100, 200, 300, 400], "log10_rate_constant_cm3_per_molecule_and_s": {"ωB97M-V": [-43.8, -37.5, -33.3, -30.3], "PW6B95-D3(BJ)": [-41.0, -35.3, -31.5, -28.8], "PBE0-D3(BJ)": [-39.9, -34.4, -30.8, -28.2], "r²SCAN-D4": [-39.9, -34.4, -30.8, -28.1], "CCSD(T)": [-42.6, -36.6, -32.6, -29.7], "range": [3.9, 3.1, 2.5, 2.2]}, "ωB97M-V_log10_chance_per_collision": [-34.4, -28.1, -24.0, -21.1], "ωB97M-V_limited_at_300_°C_by": "a saddle", "ωB97M-V_tunnelling_factor_at_the_highest_saddle": [4.1, 2.2, 1.7, 1.4], "notes_on_the_results": {"caution": ["The triplet path has no rate, and may lie lower, so the real rate may be far higher than the one given."]}}, "doubts": ["A single product has to lose its energy in collisions, so at a reactor's low pressure the rate can be far lower, or the product may fall apart in another way.", "An open 5d shell has strong spin–orbit coupling, which is left out, and can move these energies by tens of kJ/mol.", "Some of these results are doubtful; see the notes after them."], "notes_on_the_results": {"doubts": ["The rate is the singlet path's, which the products in their lowest spins can reach only by a change of spin. That crossing wasn't calculated, and can make it far slower, unless they can first form in that spin at little cost.", "The triplet path has no rate, and may lie lower, so the real rate may be far higher than the one given."]}, "run_times": ["search over shapes, conformers and spins, with the learned potential OrbMol-v2, 3 runs (5 to 10 atoms): 13 to 54 s each on 4 vCPUs (AMD EPYC, Intel Xeon).", "ωB97X-D3(BJ) relaxations and vibrations, and single points in four functionals, in PySCF (5 atoms): 180 s on 8 vCPUs (AMD EPYC).", "ωB97X-D3(BJ) relaxations and vibrations, and single points in four functionals, in PySCF (5 atoms): 24 s on 4 vCPUs (AMD EPYC).", "ωB97X-D3(BJ) relaxations and vibrations, and single points in four functionals, in PySCF (10 atoms): 1,564 s on 16 vCPUs (AMD EPYC).", "search for a reaction's path, with the learned potential OrbMol-v2, 4 runs (10 atoms): 159 to 614 s each on 16 vCPUs (AMD EPYC, Intel Xeon).", "ωB97X-D3(BJ) saddle search and vibrations, and single points in four functionals, in PySCF, 2 runs (10 atoms): 1,413 to 1,957 s each on 8 vCPUs (AMD EPYC, Intel Xeon).", "CCSD(T) in a triple-zeta basis, and MP2 in that and a quadruple-zeta one, in PySCF, 3 runs (10 atoms): 1,323 to 5,568 s each on 16 vCPUs (AMD EPYC).", "CCSD(T) in a triple-zeta basis, and MP2 in that and a quadruple-zeta one, in PySCF (5 atoms): 248 s on 8 vCPUs (AMD EPYC).", "CCSD(T) in a triple-zeta basis, and MP2 in that and a quadruple-zeta one, in PySCF (5 atoms): 38 s on 4 vCPUs (AMD EPYC)."]}